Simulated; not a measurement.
{"property": "how strain changes a point defect's energies", "host": "rutile SnO2", "formula": "SnO2", "defect": "Zn on a site of Sn paired with an interstitial H", "symbol": "Zn_Sn–H_i", "method": "Plane-wave PAW DFT, in a supercell of 120 sites with one k-point away from Γ, Gaussian smearing of 0.01 eV and no symmetry, at 0 K and without vibrations, dispersion or spin–orbit coupling. Each charge starts from its own lowest site, structure and spin, which a search of many sites, rebonded shapes and random moves had found in r²SCAN and HSE06, without strain and with an older build. HSE06 relaxed the atoms to 0.005 eV/Å without strain, and to 0.01 at each strain of the series. DD-r²SCAN, r²SCAN and HSEsol each moved the atoms again, without strain. Each method has its own lattice and elastic constants, and its cutoff's middle is 510 eV in HSE06, 570 eV in DD-r²SCAN, 570 eV in r²SCAN and 570 eV in HSEsol. DD-r²SCAN is a dielectric-dependent global hybrid on r²SCAN, whose 24.3% of exact exchange is the inverse of r²SCAN's optical permittivity. G₀W₀ gives only the slope of the host's gap, on r²SCAN's orbitals and lattice and among 4×4×4 k-points, and warned that its gap or screening isn't converged. Each relaxed cell was searched for lower electronic states, with an open shell's net spin held. A strained one starts from the unstrained structure and magnetic order, so another form may come lower under strain. Dipoles come from the stress less the perfect supercell's, averaged over the defect's own symmetry. Charged formation energies have Kumagai and Oba's correction, with r²SCAN's static permittivity and its slope in the strain. Their dipoles take the band edge's own slope, in place of the program's estimated offset.", "known_error": "Against measurements, and as a share of their mean size, HSE06 missed the volumes of 12 dopants in Si, Ge, GaAs and diamond by 20% on average, the pressure shifts of 16 levels in Si, Ge, GaAs and InP by 19%, and the traceless dipoles of 6 defects in Si and diamond by 26%, with every clear sign right. Most of those levels' shifts are largely the band's own. No other host was checked, and so no oxide or nitride.", "definitions": "Strain and stress are positive in tension. The conventional cell's a lies along x and its b in the plane of x and y, and tensors are listed as xx, yy, zz, yz, xz and xy. The elastic dipole is minus the formation energy's slope in the strain, with the atoms' chemical potentials fixed. The relaxation volume is that energy's slope in the pressure, where 1 Å³ is 6.24 meV/GPa. It's the crystal's change of volume at a fixed number of sites. An atom's listed neighbours are only its nearest, and may leave out bonds that are over about a tenth longer. A charged defect's values depend on where its electrons go, and have the Fermi level tied to the valence band's top unless they name the conduction band. Where a strain splits either edge, dipoles and slopes take its mean, while the series takes the highest valence state and the lowest conduction one. Under biaxial strain the crystal is a film on the named plane with a free face, and under uniaxial stress a bar along the named direction with free sides, both by linear elasticity. Slopes are for the printed orientation under each equivalent plane or direction. The series takes at each sign the one that lowers the energy most, as if the defect could turn. Each charge is oriented and turned by itself, so the difference of two charges' printed slopes needn't be a level's. The values hold only for the printed form and its copies under the host's symmetry. Any form on an unlike site or along an unlike bond wasn't strained, though it can lie close in energy and have slopes of the other sign.", "notes": ["By the search it can also take the charge +1, at which it wasn't strained.", "All the methods share a supercell and k-point that needn't have the host's symmetry. Where an unpaired electron has nearly equal orbitals to choose from, that can pick one or turn the dipole.", "r²SCAN has no value for the charge 0, since its spin was shared out differently."], "host_crystal": {"space_group": "P4_2/mnm", "a_b_c_Å": {"HSE06": [4.755, 4.755, 3.188], "DD-r²SCAN": [4.721, 4.721, 3.172], "r²SCAN": [4.76, 4.76, 3.201], "HSEsol": [4.718, 4.718, 3.172]}, "volume_per_atom_Å3": {"HSE06": 12.01, "DD-r²SCAN": 11.78, "r²SCAN": 12.08, "HSEsol": 11.77}, "bulk_modulus_GPa": {"HSE06": 206, "DD-r²SCAN": 227, "r²SCAN": 203, "HSEsol": 220}, "elastic_constants_in_HSE06_GPa": {"C11": 259, "C12": 173, "C13": 155, "C33": 454, "C44": 101, "C66": 206}, "band_gap_eV": {"HSE06": 2.94, "DD-r²SCAN": 4.32, "r²SCAN": 1.78, "HSEsol": 3.08}, "gap_under_pressure_meV_per_GPa": {"HSE06": 55.0, "DD-r²SCAN": 53.7, "r²SCAN": 53.5, "HSEsol": 53.4, "G₀W₀": 69.0}, "dipole_to_add_per_unit_charge_for_the_conduction_band_in_HSE06_eV": [10.5, 10.5, 15.2, 0.0, 0.0, 0.0]}, "states": [{"charge": 0, "net_spin_μB": 1, "structure_in_HSE06": {"point_group_within_0.04_Å": "1", "in_words": "One H lies between the sites, with 1 O at 0.98 Å. One Zn has 3 O at 1.94 to 2.02 Å, 1 O at 2.18 Å and 1 H at 2.29 Å, and lies 0.41 Å from a site of Sn, which in the perfect crystal has 6 neighbours at a mean 2.06 Å. The largest moments, in μB, are 0.87 on O.", "nearest_atoms_Å": ["H 0.18 -0.96 0.59", "Zn -0.18 0.96 -0.59", "O 0.88 -0.46 1.05", "O -1.35 -0.88 -0.52", "O -0.95 1.58 -2.26", "O -0.93 1.58 1.11", "O 1.50 2.07 -0.58", "O 0.97 -0.32 -2.18"]}, "Bader_charges_and_volumes_in_HSE06": "H +0.62 e and 1.5 Å³; Zn +1.41 e and 9.0 Å³; the perfect host's O -1.32 e and 13.1 Å³; the perfect host's Sn +2.64 e and 9.8 Å³", "elastic_dipole_eV": {"HSE06": [6.0, 5.4, 2.8, -1.6, -0.6, -7.1], "DD-r²SCAN": [6.1, 5.4, 2.5, -1.7, -0.5, -7.8], "HSEsol": [5.2, 4.7, 1.8, -1.8, -0.7, -7.0]}, "relaxation_volume_Å3": {"HSE06": 4.0, "DD-r²SCAN": 3.6, "HSEsol": 3.2}, "slopes_of_the_formation_energy": {"meV_per_%_of_biaxial_strain": {"(0 0 1)": {"HSE06": -95, "DD-r²SCAN": -97, "HSEsol": -86}}, "meV_per_%_of_strain_under_uniaxial_stress": {"[1 0 0]": {"HSE06": -24, "DD-r²SCAN": -25, "HSEsol": -21}, "[0 1 0]": {"HSE06": -15, "DD-r²SCAN": -14, "HSEsol": -13}}}}, {"charge": -1, "net_spin_μB": 0, "structure_in_HSE06": {"point_group_within_0.1_Å": "1", "in_words": "One H lies between the sites, with 1 O at 0.98 Å. One Zn has 5 O at 1.97 to 2.17 Å, 1 H at 2.28 Å and 1 O at 2.35 Å, and lies 0.25 Å from a site of Sn, which in the perfect crystal has 6 neighbours at a mean 2.06 Å.", "nearest_atoms_Å": ["H 0.12 0.92 0.66", "Zn -0.12 -0.92 -0.66", "O 0.82 0.38 1.07", "O -1.45 0.79 -0.50", "O -1.00 -1.67 -2.25", "O 1.46 -2.18 -0.55", "O -0.95 -1.65 1.06", "O 0.90 0.21 -2.18"]}, "Bader_charges_and_volumes_in_HSE06": "H +0.62 e and 1.5 Å³; Zn +1.42 e and 8.8 Å³", "elastic_dipole_eV": {"HSE06": [5.3, 4.6, 2.0, 1.1, -0.9, 1.5], "DD-r²SCAN": [5.3, 4.5, 1.6, 1.2, -0.9, 1.9], "r²SCAN": [4.7, 3.8, 1.1, 1.1, -0.9, 1.6], "HSEsol": [4.5, 4.0, 1.0, 1.3, -1.0, 1.6]}, "relaxation_volume_Å3": {"HSE06": 3.5, "DD-r²SCAN": 3.0, "r²SCAN": 2.9, "HSEsol": 2.7}, "relaxation_volume_with_the_Fermi_level_at_the_conduction_band_Å3": {"HSE06": -5.4, "DD-r²SCAN": -5.6, "r²SCAN": -5.7, "HSEsol": -5.8}, "slopes_of_the_formation_energy": {"meV_per_%_of_biaxial_strain": {"(0 0 1)": {"HSE06": -85, "DD-r²SCAN": -86, "r²SCAN": -78, "HSEsol": -78}}, "meV_per_%_of_strain_under_uniaxial_stress": {"[1 0 0]": {"HSE06": -23, "DD-r²SCAN": -24, "r²SCAN": -22, "HSEsol": -19}, "[0 1 0]": {"HSE06": -12, "DD-r²SCAN": -11, "r²SCAN": -9, "HSEsol": -12}}}}], "levels": [{"transition": "(0/-1)", "above_the_valence_band_eV": {"HSE06": 0.98, "DD-r²SCAN": 1.65, "HSEsol": 0.9}, "growth_of_its_distance_from_the_valence_band_meV_per_GPa": {"HSE06": -4, "DD-r²SCAN": -4, "HSEsol": -3}, "growth_of_its_distance_from_the_conduction_band_meV_per_GPa": {"HSE06": 59, "DD-r²SCAN": 58, "HSEsol": 56}}], "agreement_of_the_methods": "Each of the defect's volumes and slopes has 3 to 4 methods. Of the 10 that aren't close to zero, they agree on every sign, and their range is a median 15% of the largest size.", "series_in_HSE06": {"hydrostatic_pressure": {"volume_change_%": [-1.5, 0.0, 1.5], "pressure_GPa": [3.22, 0.0, -2.96], "band_gap_eV": [3.117, 2.944, 2.778], "charge_0": {"change_in_formation_energy_meV": [74, 0, -82], "mean_distance_from_H_to_its_1_nearest_O_Å": [0.98, 0.979, 0.978], "mean_distance_from_Zn_to_its_3_nearest_O_Å": [1.961, 1.969, 1.976]}, "charge_-1": {"change_in_formation_energy_meV": [64, 0, -71], "mean_distance_from_H_to_its_1_nearest_O_Å": [0.978, 0.977, 0.976], "mean_distance_from_Zn_to_its_5_nearest_O_Å": [2.057, 2.073, 2.088]}, "(0/-1)_above_the_valence_band_eV": [0.973, 0.984, 0.995]}, "biaxial_strain_on_(0 0 1)": {"strain_%": [-2.0, -1.0, 0.0, 1.0, 2.0], "stress_GPa": [-6.99, -3.38, 0.0, 3.14, 6.02], "volume_change_per_unit_strain": 1.32, "band_gap_eV": [3.184, 3.058, 2.944, 2.844, 2.76], "rise_of_the_valence_top_beyond_its_mean_slope_meV": [-8, -2, 0, -2, -9], "charge_0": {"change_in_formation_energy_meV": [168, 90, 0, -100, -210], "mean_distance_from_H_to_its_1_nearest_O_Å": [0.981, 0.98, 0.979, 0.978, 0.978], "mean_distance_from_Zn_to_its_3_nearest_O_Å": [1.958, 1.964, 1.969, 1.971, 1.97]}, "charge_-1": {"change_in_formation_energy_meV": [153, 81, 0, -90, -189], "mean_distance_from_H_to_its_1_nearest_O_Å": [0.979, 0.977, 0.977, 0.976, 0.976], "mean_distance_from_Zn_to_its_5_nearest_O_Å": [2.047, 2.06, 2.073, 2.086, 2.101]}, "(0/-1)_above_the_valence_band_eV": [0.969, 0.976, 0.984, 0.994, 1.005]}, "uniaxial_stress_along_[1 0 0]_unless_another_is_named": {"strain_%": [-1.0, 0.0, 1.0], "stress_GPa": [-1.34, 0.0, 1.36], "volume_change_per_unit_strain": 0.27, "band_gap_eV": [2.968, 2.944, 2.923], "charge_0": {"direction": ["[0 1 0]", null, "[1 0 0]"], "change_in_formation_energy_meV": [13, 0, -26], "mean_distance_from_H_to_its_1_nearest_O_Å": [0.977, 0.979, 0.977], "mean_distance_from_Zn_to_its_3_nearest_O_Å": [1.971, 1.969, 1.973]}, "charge_-1": {"direction": ["[0 1 0]", null, "[1 0 0]"], "change_in_formation_energy_meV": [13, 0, -23], "mean_distance_from_H_to_its_1_nearest_O_Å": [0.975, 0.977, 0.975], "mean_distance_from_Zn_to_its_5_nearest_O_Å": [2.07, 2.073, 2.076]}, "(0/-1)_above_the_valence_band_eV": [0.984, 0.984, 0.987]}}, "run_times": ["HSE06 relaxation and search for lower states of the perfect supercell, in the DFT code (120 atoms): 27 s on one H200.", "HSE06 relaxation and search for lower states, in the DFT code, 2 runs (121 atoms): 26 to 30 s each on one H100.", "HSE06 relaxations and searches for lower states under strain of the perfect supercell, in the DFT code, 3 runs (120 atoms): 38 to 43 s each on one H200.", "HSE06 relaxations and searches for lower states under strain of the perfect supercell, in the DFT code (120 atoms): 67 s on one H100.", "HSE06 relaxations and searches for lower states under strain, in the DFT code, 2 runs (121 atoms): 149 to 240 s each on one H100.", "DD-r²SCAN relaxation and search for lower states of the perfect supercell, in the DFT code (120 atoms): 31 s on one H200.", "DD-r²SCAN relaxation and search for lower states, in the DFT code, 2 runs (121 atoms): 34 to 41 s each on one H100.", "r²SCAN relaxation and search for lower states of the perfect supercell, in the DFT code (120 atoms): 69 s on 8 vCPUs (AMD EPYC).", "r²SCAN relaxation and search for lower states, in the DFT code, 2 runs (121 atoms): 170 to 777 s each on 8 vCPUs (AMD EPYC 9755).", "HSEsol relaxation and search for lower states of the perfect supercell, in the DFT code (120 atoms): 30 s on one H200.", "HSEsol relaxation and search for lower states, in the DFT code, 2 runs (121 atoms): 37 to 41 s each on one H100."]}